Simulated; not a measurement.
{"formula": "Pt6B", "space_group": "Fddd", "property": "orbital make-up of the electronic states", "method": {"name": "r²SCAN, with Löwdin's projections of the states", "program": "our DFT code", "known_error": "In our tests on 61 crystals, our DFT code and VASP agreed within 0.05 eV on a centre and 1 point on a share nine times in ten, but another choice of orbitals often changes a share by 10 to 60% of itself, and typically moves a centre by 0.1 eV, or by 0.3 for an early metal's d and 0.7 for a metal's p."}, "notes": ["Our DFT code projects the states on free atoms' orbitals, made orthogonal by Löwdin's method, and our own script averages over energy, so counts and shares are approximate.", "A shell's centre is the mean energy of the middle 80% of its filled states, over all its element's atoms, and its marks are the means around their 10% and 90% points. Its count includes its share of the bonds, so a formally empty shell has one too.", "Energies are from the Fermi level, and states are counted down to −12 eV, or −17 for B 2p. A shell may have gaps between its marks, so its centre is a mean and needn't be a level. Weight in a distant band can pull a mark far out, and the centre too.", "Densities of states are of both spins, and are converged to about 5%, except beside narrow peaks and in dips. Those at the Fermi level are averaged over about 0.1 eV, so beside a steep edge they take in its tail.", "The rest of the states lies in shells that aren't named, such as most elements' outer s, or in no orbital, as between the atoms. Most metals' empty p shells aren't projected on, so their neighbours' counts and shares take in part of that weight.", "These states are calculated without spin–orbit coupling, which would split Pt 5d."], "caution": "The crystal's structure or ground state is in some doubt; see the notes after the results.", "values": {"filled_shells": {"Pt 5d": {"electrons_per_atom": 8.9, "centre_eV": -3.31, "lower_mark_eV": -6.1, "upper_mark_eV": -0.7}, "B 2p": {"electrons_per_atom": 2.4, "centre_eV": -5.87, "lower_mark_eV": -7.7, "upper_mark_eV": -2.3}}, "states_at_the_fermi_level_per_eV_per_atom": 0.98, "mean_states_per_eV_per_atom_in_ranges_from_the_fermi_level": {"−1.5 to 0 eV": 1.15, "−0.3 to 0 eV": 1.18, "0 to 0.3 eV": 0.66, "0 to 1.5 eV": 0.38}, "shares_at_the_fermi_level_percent": {"Pt 5d": 93, "B 2p": 1, "the rest": 6}, "states_at_the_fermi_level_per_eV_per_atom_of_its_element": {"Pt 5d": 1.07, "B 2p": 0.081}}, "structure": {"origin_choice": 2, "cell": {"a": 5.541, "b": 7.47, "c": 19.519}, "sites": [["Pt", "16f", 0.125, 0.3977, 0.125], ["Pt", "32h", 0.1267, 0.376, 0.9609], ["B", "8a", 0.125, 0.125, 0.125]], "relaxed_in": "r²SCAN", "starting_structure": "a guess, made by putting other elements into another crystal's structure, and relaxing or resizing it with learned potentials"}, "ground_state": {"method": "r²SCAN", "program": "our DFT code", "energy_above_hull_meV_per_atom": 28, "magnetic_order": "none"}, "notes_on_the_results": {"notes": ["Within 1.5 eV of the Fermi level the density of states, per eV and atom and averaged over about 0.1 eV, is highest (1.47) at the lower end of that range. Within 1.5 eV of the Fermi level it is lowest (0.27) at +0.85 eV.", "The remaining notes are on the crystal's structure and ground state.", "The crystal's relaxation moved far from the starting structure.", "Another structure of this formula, one from our own calculations in space group Cc, lies 20 meV per atom below the crystal."]}, "run_times": {"this_property": ["Our DFT code, r²SCAN single point with density of states (14 atoms, 8×8×8 k-mesh, 15×15×15 k-mesh for the density of states): 60 s on 16 vCPUs (AMD EPYC)."]}}